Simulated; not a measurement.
{"subject": "A step of wet etching: the Zr–N bond of Zr(NH₂)₃–NHZr(NH₂)₃, attacked in water by H₃PO₄, with 3 further water molecules", "context": "The cluster is a free molecule that stands for one site of a nitrogen-rich nitride of Zr, with no lattice to hold it. A metal starts with at most four neighbours here, fewer than it has in many solids, and so may react far more easily than its film. Its levels include its uptake of water, which is taken to be fast, so they aren't like for like with a nonmetal's. It can take up only the case's own few waters, which it shares with any second metal, so it may still have too few. The etchant is met in hot phosphoric acid. Clusters and etchants are crossed systematically, so this needn't be a workable etch, and one step's rate isn't a film's etch rate.", "cluster_smiles": "[NH2][Zr]([NH2])([NH2])[NH:2][Zr:1]([NH2])([NH2])[NH2]", "etchant_smiles": "[OH:3]P(O)(O)=O", "numbered_atoms": "1 is the centre, 2 leaves it, and 3 or an atom like it attacks. Protons on N, O, S and halogens are free to move, so the names are of the starting forms.", "total_charge": 0, "method": {"search": "A learned potential (OrbMol-v2), with a correction for the solvent that we fitted to DFT, searched at random for the complexes, intermediates and saddles, with protons passing directly or by way of the other molecules. It kept only paths on which the named etchant breaks the named bond, though a water may bind the centre too, and which leave the cluster's other bonds whole. So an attack by another of the molecules, on another bond or on a capping group may be faster.", "structures_and_vibrations": "B3LYP-D4 in PySCF, in a C-PCM continuum of water with SMD's radii (but at least 2 Å for metals), then converged the lowest candidates, followed each saddle downhill to both its ends by relaxations in short steps, and gave the vibrations, by differences of its forces. Its basis is def2-SVP on H to F, and def2-TZVP on heavier atoms without the main groups' f functions, with diffuse functions on N, chalcogens and halogens. Every structure, vibration and energy here is from DFT or beyond. "}, "no_result": "No relaxation of [NH2][Zr]([NH2])([NH2])[NH][Zr]([NH2])([NH2])[NH2] converged with its bonds intact.", "run_times": ["search by a learned potential (OrbMol-v2) plus a model of solvation (39 atoms): 1,235 s on 32 vCPUs (AMD EPYC).", "search by a learned potential (OrbMol-v2) plus a model of solvation, 4 runs (13 to 22 atoms): 34 to 428 s each on 16 vCPUs (AMD EPYC, Intel Xeon).", "relaxation of the lowest candidates by B3LYP-D4 in C-PCM water, in PySCF, 2 runs (22 atoms): 437 to 2,245 s each on 8 vCPUs (AMD EPYC).", "relaxation of the lowest candidates by B3LYP-D4 in C-PCM water, in PySCF, 3 runs (8 to 17 atoms): 66 to 276 s each on 4 vCPUs (AMD EPYC).", "vibrations by B3LYP-D4 in C-PCM water, in PySCF (17 atoms): 212 s on 16 vCPUs (AMD EPYC).", "search by a learned potential (OrbMol-v2) plus a model of solvation (8 atoms): 161 s on 4 vCPUs (AMD EPYC).", "vibrations by B3LYP-D4 in C-PCM water, in PySCF, 2 runs (8 to 13 atoms): 79 to 360 s each on 4 vCPUs (AMD EPYC)."]}